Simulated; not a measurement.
{"reaction": "SiH3N(CH3)2 + Ga(CH3)3 → SiH2(CH3)(N(CH3)2) + GaH(CH3)2", "what": "Exchange of ligands in the gas: H on Si changes places with CH3 on the Ga of Ga(CH3)3.", "about": "One reaction of two uncharged molecules in the gas. The first is a precursor for atomic layer or chemical vapour deposition, a fragment of one or the product of its earlier exchanges, and the other a co-reactant, etchant, by-product or radical that it may meet. Such reactions run where doses overlap, and are only analogues of those on a surface. The reaction was listed by rule, so the same pair may react faster in another way, and its molecules may never have been made. Each is taken as a monomer, though some, such as BH3 and many of Al's, dimerise. Formulas show which atoms are joined, and no multiple bonds.", "method": {"program": "PySCF 2.15.1, in Gaussian basis sets with density fitting. Elements beyond Kr have scalar-relativistic core potentials, and lighter ones no relativity.", "search": "The learned potential OrbMol-v2 searched each molecule's shapes, conformers and spins. It sought the path from random guesses with the bonds half made, and by drawing the free molecules together, and followed each saddle down on both sides. Isomers of one complex are taken to interconvert freely.", "structures": "The lowest few forms of each molecule and the lowest path's saddles were relaxed in ωB97X-D3(BJ), in def2-TZVP with def2-SVP on C and H. So were that path's intermediates, and the reactants' complex and the deepest one where the potential binds them by over 34 kJ/mol, in one whole spin. That functional also gave the harmonic vibrations (by finite differences), the dipoles, the Mayer bond orders and the Hirshfeld charges, whose free atoms are spherical, spin-restricted Hartree–Fock ones.", "energies": "Single points on those structures in def2-TZVPD, with no counterpoise correction. ωB97M-V is the main method, and each molecule has the spin that is lowest in it. Open shells are unrestricted, and so is a singlet saddle, pair's complex or molecule with a partly filled d shell, where ωB97X-D3(BJ) finds that lower. Those states were tested for stability only in that functional, from which the others start. The d⁰ molecules of Cr, Ru and Os were tested too, unless a doubt says otherwise, but are taken as open shells only where all four functionals prefer that by 8 kJ/mol or more, since exact exchange favours it. Other singlet molecules are restricted and untested. r²SCAN has no exact exchange, and usually puts barriers too low. Spin–orbit coupling is left out, but for the levels of free O, OH and halogen atoms, which are from separate first-order PBE0 runs in our DFT code.", "CCSD(T)": "On restricted Hartree–Fock orbitals with a frozen core, in def2-TZVPP, plus MP2's change on going to def2-QZVPP. It isn't extrapolated to a complete basis. Transition metals' outer s and p shells, and the d shells of Ga to Br and In to I, are correlated in these valence bases with no counterpoise correction, which overbinds their saddles and complexes (by up to 26 kJ/mol, or 39%, in a few tests in MP2).", "thermal_terms": "Ideal gases at 1 bar, of rigid rotors with unscaled harmonic vibrations, each in one conformer. The entropy of modes under about 100 cm⁻¹ is damped by Grimme's formula. All the methods share these terms.", "rates": "Transition-state theory from the free reactants over each saddle, with Eckart's tunnelling. That is in series with their meeting, as hard spheres 5 Å across, and with the products' parting, by detailed balance with such a meeting (or for a single product, with its falling apart at kT/h). They're forward rates, in the limit of high pressure, with any complex in a steady state. An error of 10 kJ/mol changes one eightfold at 300 °C. The shared entropies' error can be tenfold too, and isn't in the spread."}, "known_errors": ["Against measurements on small molecules, ωB97M-V missed three of our five marks. Its reaction enthalpies are off by 7 kJ/mol on average (8%) in 27 cases with no transition metal, which passed, and by 20 (24%) in 14 with one, which missed. Its 16 rates of abstraction are off threefold on average, which passed. Its 12 other rates are off twentyfold, and their changes between like cases by 106%, which missed. The worst are its only two of transition metals: Ti(NMe2)4 with NH3 is ten million times too slow, for no known reason, and Fe(CO)4 with H2, which changes spin, 20,000 times too fast. Its 20 activation energies are off by 7 kJ/mol (42%), which missed. In that order CCSD(T), which lacks that Ti case, is off by 6%, 16%, elevenfold, eightfold and 21%. Four more cases have no calculated rate. Nearly all the rates are of silanes and germanes, and none is of Mo, W, Ru, Rh or Ir, nor of an exchange between centres, a silylation, an addition to an oxo or a transfer of O.", "In 47 random cases with a rate, most of them small, a separate search from other random starts gave one over ten times higher in 1 (2%), by 300,000 times, and over ten times lower in 2.", "DFT refines only the potential's lowest saddle for a stage, unless that fails. "], "molecules": {"SiH3N(CH3)2": {"spin": "singlet", "reacting_bonds": ["Si–H 1.49 Å, order 0.95"], "charges_e": ["Si +0.34"], "dipole_D": 1.06, "symmetry_number": 1}, "Ga(CH3)3": {"spin": "singlet", "reacting_bonds": ["Ga–C 1.97 Å, order 1.03"], "charges_e": ["Ga +0.52"], "dipole_D": 0.0, "symmetry_number": 6}, "SiH2(CH3)(N(CH3)2)": {"spin": "singlet", "reacting_bonds": ["Si–C 1.87 Å, order 1.10"], "charges_e": ["Si +0.36"], "dipole_D": 1.14, "symmetry_number": 1}, "GaH(CH3)2": {"spin": "singlet", "reacting_bonds": ["Ga–H 1.58 Å, order 0.94"], "charges_e": ["Ga +0.47"], "dipole_D": 0.68, "symmetry_number": 2}}, "reaction_enthalpy_at_298_K_kJ_mol": {"ωB97M-V": -15.7, "PW6B95-D3(BJ)": -14.0, "PBE0-D3(BJ)": -15.5, "r²SCAN-D4": -15.2, "CCSD(T)": -9.9, "range": "5.8 kJ/mol, 41% of their mean size", "signs": "agree"}, "of_which_zero_point_kJ_mol": 0.1, "reaction_entropy_at_298_K_J_mol_K": -5.6, "ωB97M-V_reaction_free_energy_at_1_bar_kJ_mol": {"100 °C": -13.6, "200 °C": -13.1, "300 °C": -12.6, "400 °C": -12.2}, "paths": [{"whole_spin": "singlet", "tries": 176, "path": "The lowest found. A lower one may exist.", "stages": [{"saddle_between": "the reactants' complex and the products' complex, by descents on the potential, whose saddle is like this one", "imaginary_mode_cm-1": "195i", "enthalpy_over_the_free_reactants_at_298_K_kJ_mol": {"ωB97M-V": 75.9, "PW6B95-D3(BJ)": 68.5, "PBE0-D3(BJ)": 61.9, "r²SCAN-D4": 60.0, "range": "15.9 kJ/mol, 24% of their mean size", "signs": "agree"}, "of_which_zero_point_kJ_mol": 13.4, "entropy_at_298_K_J_mol_K": -198.0, "parting": ["Si–H 1.65 Å, order 0.46", "Ga–C 2.12 Å, order 0.61"], "forming": ["Si–C 2.32 Å, order 0.49", "Ga–H 1.70 Å, order 0.39"], "other_bonds_between_the_two": ["Si–Ga 2.61 Å, order 0.27"], "charge_on_the_first_reactants_atoms_e": -0.02, "structure_Å": "C 0.00 0.00 0.00; H 0.89 0.63 -0.19; H -0.22 0.03 1.08; H 0.27 -1.04 -0.26; N -1.14 0.47 -0.77; C -0.86 0.52 -2.19; H -0.66 -0.49 -2.60; H -1.71 0.94 -2.74; H 0.03 1.15 -2.39; Si -2.66 0.81 -0.02; H -2.20 0.63 1.39; H -3.84 -0.10 -0.13; H -3.08 1.49 -1.46; Ga -3.50 3.08 -1.00; C -5.34 3.28 -1.66; H -5.37 3.34 -2.76; H -5.79 4.20 -1.26; H -5.96 2.43 -1.35; C -3.60 2.63 1.06; H -4.20 1.85 1.55; H -2.72 2.86 1.68; H -4.25 3.52 1.09; C -1.91 4.19 -1.33; H -2.00 5.16 -0.81; H -1.00 3.69 -0.96; H -1.78 4.40 -2.40"}], "lowest_complexes_found": [{"what": "the products' complex", "enthalpy_over_the_free_reactants_at_298_K_kJ_mol": {"ωB97M-V": -96.0, "PW6B95-D3(BJ)": -87.4, "PBE0-D3(BJ)": -91.1, "r²SCAN-D4": -96.2, "range": "8.8 kJ/mol, 9% of their mean size", "signs": "agree"}, "entropy_at_298_K_J_mol_K": -201.3, "parting": ["Si–H 2.98 Å, order 0.03", "Ga–C 3.58 Å, order 0.00"], "forming": ["Si–C 1.85 Å, order 1.15", "Ga–H 1.60 Å, order 0.93"], "other_bonds_between_the_two": ["N–Ga 2.16 Å, order 0.35"], "charge_on_the_first_reactants_atoms_e": 0.14}, {"what": "the reactants' complex", "enthalpy_over_the_free_reactants_at_298_K_kJ_mol": {"ωB97M-V": -69.9, "PW6B95-D3(BJ)": -61.8, "PBE0-D3(BJ)": -64.0, "r²SCAN-D4": -68.8, "range": "8.1 kJ/mol, 12% of their mean size", "signs": "agree"}, "entropy_at_298_K_J_mol_K": -193.1, "parting": ["Si–H 1.48 Å, order 0.96", "Ga–C 2.00 Å, order 1.01"], "forming": ["Si–C 3.35 Å, order 0.03", "Ga–H 3.28 Å, order 0.00"], "other_bonds_between_the_two": ["N–Ga 2.19 Å, order 0.31"], "charge_on_the_first_reactants_atoms_e": 0.25}]}], "rates": {"°C": [100, 200, 300, 400], "log10_rate_constant_cm3_per_molecule_and_s": {"ωB97M-V": [-27.4, -24.9, -23.3, -22.2], "PW6B95-D3(BJ)": [-26.3, -24.1, -22.7, -21.6], "PBE0-D3(BJ)": [-25.4, -23.4, -22.1, -21.1], "r²SCAN-D4": [-25.2, -23.2, -21.9, -21.0], "range": [2.2, 1.7, 1.4, 1.2]}, "ωB97M-V_log10_chance_per_collision": [-17.9, -15.5, -13.9, -12.8], "ωB97M-V_limited_at_300_°C_by": "a saddle", "ωB97M-V_tunnelling_factor_at_the_highest_saddle": [1.0, 1.0, 1.0, 1.0]}, "run_times": ["search over shapes, conformers and spins, with the learned potential OrbMol-v2, 4 runs (10 to 16 atoms): 16 to 32 s each on 4 vCPUs (AMD EPYC, Intel Xeon).", "ωB97X-D3(BJ) relaxations and vibrations, and single points in four functionals, in PySCF, 3 runs (10 to 13 atoms): 181 to 341 s each on 4 vCPUs (AMD EPYC, Intel Xeon).", "ωB97X-D3(BJ) relaxations and vibrations, and single points in four functionals, in PySCF (16 atoms): 295 s on 8 vCPUs (AMD EPYC).", "search for a reaction's path, with the learned potential OrbMol-v2, 2 runs (26 atoms): 1,323 to 1,532 s each on 16 vCPUs (AMD EPYC).", "ωB97X-D3(BJ) saddle search and vibrations, and single points in four functionals, in PySCF (26 atoms): 2,297 s on 8 vCPUs (AMD EPYC).", "ωB97X-D3(BJ) relaxation of a complex, its vibrations, and single points in four functionals, in PySCF, 2 runs (26 atoms): 1,908 to 2,471 s each on 8 vCPUs (AMD EPYC).", "CCSD(T) in a triple-zeta basis, and MP2 in that and a quadruple-zeta one, in PySCF, 3 runs (10 to 13 atoms): 109 to 567 s each on 8 vCPUs (AMD EPYC, Intel Xeon).", "CCSD(T) in a triple-zeta basis, and MP2 in that and a quadruple-zeta one, in PySCF (16 atoms): 469 s on 16 vCPUs (AMD EPYC)."]}